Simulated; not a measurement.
{"material": "Pbca PdSe₂(001) on Fd-3m MgAl₂O₄(100)", "family": "junctions of semiconductors and insulators", "design": {"substrate": "MgAl2O4", "film": "PdSe2", "fit": 1}, "method": "One abrupt interface between two stoichiometric slabs in vacuum, at 0 K, with the film strained to the substrate. Indices are on the axes of each space group's standard setting. Each crystal was relaxed beforehand in r²SCAN+rVV10 in VASP. The learned potential PET-MAD ranked its faces and endings, and with D3 chose the arrangement, and but for magnetic metals and some other magnets set the film's thinning and inner displacements and each slab's far face, which DFT holds as they are. r²SCAN+rVV10 in our DFT code (PAW, 480 eV, dipole correction) relaxed up to 6 Å on each side of the interface, and the same atoms of each slab alone, for up to three pairs of endings. The values are those of the pair with the highest work of separation less the cost of its two cuts, which is the potential's less what the bare slabs gain in DFT. That pair's bare substrate is then looked up in a table, made once beforehand, of the slabs that this library's calculations relaxed for the same cut of that face. The lowest in the same cell and on the same k-mesh is taken, unless one on another mesh, or in a smaller cell that tiles this one, is clearly lower. Any with more paired anions is passed over. The table's slab is run as it stands, in this cell and on this k-mesh, and here it's 0.81 J/m² lower than the search's own. So the work of separation, the substrate's bare levels and the dipole are that slab's. The bare film is the search's own, and may not be its lowest. The film is then joined to that slab again, as it is wherever under 0.5 J/m² of work is left. On that build the new cell ends 0.52 J/m² below the first, so it's reported, and its positions from the learned potential are that placing's. The single points of both bare slabs are then that build's too, as are the bulk runs that line the slabs up. HSE06's edges are from an earlier build, and keep the places that they have there against the middle of r²SCAN+rVV10's gap. Band edges are those of the unstrained bulk crystals in HSE06, plus any spin–orbit shift, lined up by the atoms' potentials in each slab's middle, and followed to the interface along any field there. The spin–orbit shifts of PdSe₂ are HSE06's own, on that build. They're how far the whole zone's edges move, against the mean potential, when the coupling is turned on.", "check_against_measurements": {"summary": "The valence offsets were compared with published measurements on 103 pairs, whatever face was measured, and the conduction offsets on 40, many of them derived from measured gaps. They were 0.91 and 0.93 eV off (root mean square). Half of the valence offsets were within 0.38 eV, but 19 missed by over 1 eV, and the worst by 3.9 eV. Sorted afterwards, those with a face that is said to be made neutral by a partly filled plane, or with a warning of a field, did no better than predicting no change, and those with a gap of over 6 eV were about 1.2 eV off. The work and the dipole are unchecked. About a fifth of the library was added after this comparison: most of its magnets, ordered alloys and semimetals, every crystal of over 24 atoms, and those with Pr, Nd or a noble gas.", "properties": {"valence offset": {"bar": "missed, with a mean error in a change of 0.92 eV, against a bar of 0.35 and 1.76 for predicting no change", "least_change_taken_as_resolved": "0.95 eV"}, "conduction offset": {"bar": "missed, with a mean error in a change of 0.70 eV, against a bar of 0.35 and 1.42 for predicting no change", "least_change_taken_as_resolved": "0.95 eV"}}}, "known_limit": "Our DFT code often warns that a k-mesh, which is shifted off Γ, lacks the crystal's symmetry. For 107 bulk crystals with that warning, the HSE06 gaps were within 0.1 eV of VASP's. Its effect on the slabs is untested.", "warnings": ["Nothing tests how far the two crystals would react in time, or whether this interface could be grown. Other faces, endings or oxygen contents can give very different values."], "caution": "Some of these results are doubtful; see the notes after them.", "substrate": {"formula": "MgAl2O4", "space_group": "Fd-3m", "lattice_lengths_A": [8.062, 8.062, 8.062], "face": "(100)", "cells_in_the_ending": 1, "outer_planes_before_relaxing": "AlO₂, Mg at 1.1 Å, Al₂O₄ at 2.1 Å (the cut goes through a plane of Al₂O₄, and leaves it partly filled, with AlO₂)", "on_the_relaxed_bare_face": "each element's outermost atom lies at a depth of 0.0 Å for O, 1.0 Å for Al and 1.2 Å for Mg", "hse06_gap_eV": 7.27, "r2scan_rvv10_gap_without_spin_orbit_coupling_eV": 6.23, "spin_orbit_coupling_included": false, "bare_ionisation_energy_eV": 8.95, "bare_electron_affinity_eV": 1.68}, "film": {"formula": "PdSe2", "space_group": "Pbca", "lattice_lengths_A": [5.777, 5.901, 7.745], "face": "(001)", "cells_in_the_ending": 1, "outer_planes_before_relaxing": "Se₂, Pd₂ at 0.7 Å, Se₂ at 1.4 Å", "on_the_relaxed_bare_face": "each element's outermost atom lies at a depth of 0.0 Å for Se and 0.8 Å for Pd", "note": "The lattice lengths are the unstrained crystal's, and the bare levels the strained film's.", "hse06_gap_eV": 0.6, "r2scan_rvv10_gap_without_spin_orbit_coupling_eV": 0.08, "spin_orbit_coupling_included": true, "bare_ionisation_energy_eV": 4.96, "bare_electron_affinity_eV": 4.36}, "fit": "1 cell of PdSe₂(001) on 1 of MgAl₂O₄(100), with [100] along [011], in 32.5 Å² and 99 atoms; the film is strained by −1.3% and −3.4% in the plane and +4.6% along its normal", "values": {"valence_offset_eV": null, "conduction_offset_eV": null, "work_of_separation_J_per_m2": null, "shortest_distance_across_A": null, "interface_dipole_eV": null, "alignment": null}, "standard_errors": {}, "definitions": {"valence_offset_eV": "The film's valence edge less the substrate's.", "conduction_offset_eV": "The film's conduction edge less the substrate's.", "work_of_separation_J_per_m2": "The energy to part the interface into two relaxed slabs, with the film still strained.", "shortest_distance_across_A": "The shortest distance between an atom of the substrate and one of the film.", "interface_dipole_eV": "How far joining raises the film's levels against the substrate's, from where a common vacuum level puts them."}, "search": ["MgAl₂O₄ ends, before relaxing and in one cell of its face, in AlO₂, Mg at 1.1 Å, Al₂O₄ at 2.1 Å (the cut goes through a plane of Al₂O₄, and leaves it partly filled, with AlO₂)", "PdSe₂ ends, before relaxing and in one cell of its face, in Se₂, Pd₂ at 0.7 Å, Se₂ at 1.4 Å"], "other_endings": [], "bonding": null, "structure": {"cell_A": [[5.7, 0.0, 0.0], [0.0, 5.7, 0.0], [0.0, 0.0, 56.0]], "symbols": "O Al O Mg O O Al Al O O Mg O O Al Al O O Mg O O Al Al O O Mg O O Al Al O O Mg O O Al Al O O Mg O O Al Al O O Mg O O Al Al O O Mg O O Al Al O O Mg O Al O Se Se Pd Pd Se Se Se Se Pd Pd Se Se Se Se Pd Pd Se Se Se Se Pd Pd Se Se Se Se Pd Pd Se Se Se Se Pd Pd Se Se", "substrate_atoms": 63, "positions_from_the_learned_potential_A": [[1.28, 3.2, 6.76], [5.66, 3.94, 7.39], [4.09, 4.57, 7.31], [2.75, 3.1, 7.93], [5.61, 1.12, 9.0], [0.09, 4.37, 9.13], [4.18, 5.61, 9.04], [1.35, 0.05, 9.37], [2.71, 4.44, 9.38], [2.79, 1.27, 9.11], [0.01, 2.7, 10.17], [1.56, 0.08, 11.17], [4.09, 0.01, 11.05], [2.87, 1.45, 11.2], [2.83, 4.28, 11.22], [4.12, 2.85, 11.3], [1.57, 2.84, 11.32], [5.64, 5.7, 12.22], [2.85, 4.12, 13.11], [2.85, 1.58, 13.11], [1.43, 2.85, 13.22], [4.28, 2.85, 13.22], [0.0, 1.58, 13.33], [0.0, 4.12, 13.33], [2.85, 0.0, 14.23], [4.43, 2.85, 15.12], [1.27, 2.85, 15.12], [0.0, 4.28, 15.23], [0.0, 1.43, 15.23], [1.27, 0.0, 15.34], [4.43, 0.0, 15.34], [2.85, 2.85, 16.24], [0.0, 1.27, 17.14], [0.0, 4.43, 17.14], [4.28, 0.0, 17.25], [1.43, 0.0, 17.25], [2.85, 4.43, 17.36], [2.85, 1.27, 17.36], [0.0, 2.85, 18.26], [1.58, 0.0, 19.16], [4.12, 0.0, 19.16], [2.85, 1.43, 19.26], [2.85, 4.28, 19.26], [4.12, 2.85, 19.37], [1.58, 2.85, 19.37], [0.0, 0.04, 20.26], [2.85, 4.09, 21.19], [2.85, 1.58, 21.2], [1.39, 2.8, 21.3], [4.31, 2.8, 21.3], [0.0, 1.63, 21.28], [0.0, 4.18, 21.41], [2.85, 5.69, 22.21], [4.38, 2.93, 23.26], [1.32, 2.93, 23.26], [0.0, 4.32, 23.21], [4.34, 1.47, 24.42], [1.44, 5.49, 23.66], [4.26, 5.49, 23.66], [2.85, 3.84, 24.19], [0.0, 1.56, 25.4], [1.36, 1.47, 24.42], [2.85, 1.97, 25.12], [0.71, 0.42, 49.24], [4.78, 3.27, 49.24], [4.19, 1.08, 48.42], [1.3, 3.93, 48.42], [1.94, 1.71, 47.69], [3.55, 4.56, 47.69], [4.78, 1.65, 45.29], [0.7, 4.51, 45.29], [1.32, 1.01, 44.52], [4.17, 3.86, 44.52], [3.56, 0.36, 43.73], [1.94, 3.22, 43.74], [0.71, 0.37, 41.25], [4.79, 3.23, 41.25], [4.17, 1.02, 40.47], [1.32, 3.87, 40.47], [1.92, 1.67, 39.68], [3.55, 4.51, 39.69], [4.77, 1.66, 37.21], [0.69, 4.5, 37.2], [1.32, 1.01, 36.42], [4.17, 3.86, 36.42], [3.56, 0.36, 35.63], [1.94, 3.22, 35.64], [0.71, 0.37, 33.15], [4.79, 3.23, 33.15], [4.17, 1.02, 32.37], [1.32, 3.87, 32.37], [1.94, 1.67, 31.6], [3.55, 4.52, 31.6], [4.79, 1.72, 29.17], [0.7, 4.57, 29.17], [1.34, 1.08, 28.44], [4.15, 3.93, 28.44], [3.55, 0.42, 27.62], [1.94, 3.26, 27.62]], "relaxed_positions_A": [[1.28, 3.2, 6.76], [5.66, 3.94, 7.39], [4.09, 4.57, 7.31], [2.75, 3.1, 7.93], [5.61, 1.12, 9.0], [0.09, 4.37, 9.13], [4.18, 5.61, 9.04], [1.35, 0.05, 9.37], [2.71, 4.44, 9.38], [2.79, 1.27, 9.11], [0.01, 2.7, 10.17], [1.56, 0.08, 11.17], [4.09, 0.01, 11.05], [2.87, 1.45, 11.2], [2.83, 4.28, 11.22], [4.12, 2.85, 11.3], [1.57, 2.84, 11.32], [5.64, 5.7, 12.22], [2.85, 4.12, 13.11], [2.85, 1.58, 13.11], [1.43, 2.85, 13.22], [4.28, 2.85, 13.22], [0.0, 1.58, 13.33], [0.0, 4.12, 13.33], [2.85, 0.0, 14.23], [4.43, 2.85, 15.12], [1.27, 2.85, 15.12], [0.0, 4.28, 15.23], [0.0, 1.43, 15.23], [1.27, 0.0, 15.34], [4.43, 0.0, 15.34], [2.85, 2.85, 16.24], [0.0, 1.27, 17.14], [0.0, 4.43, 17.14], [4.28, 0.0, 17.25], [1.43, 0.0, 17.25], [2.85, 4.43, 17.36], [2.85, 1.27, 17.36], [0.0, 2.85, 18.26], [1.58, 0.0, 19.16], [4.12, 0.0, 19.16], [2.85, 1.43, 19.26], [2.85, 4.28, 19.26], [4.12, 2.85, 19.37], [1.58, 2.85, 19.37], [0.0, 0.05, 20.26], [2.85, 4.09, 21.19], [2.85, 1.58, 21.2], [1.39, 2.81, 21.3], [4.31, 2.81, 21.3], [-0.0, 1.64, 21.29], [-0.0, 4.18, 21.41], [2.86, 5.69, 22.21], [4.38, 2.94, 23.27], [1.32, 2.95, 23.26], [0.0, 4.33, 23.21], [4.35, 1.47, 24.41], [1.44, 5.5, 23.65], [4.27, 5.5, 23.66], [2.85, 3.86, 24.24], [0.01, 1.57, 25.4], [1.36, 1.48, 24.39], [2.85, 1.97, 25.1], [0.71, 0.42, 49.25], [4.78, 3.28, 49.26], [4.19, 1.08, 48.43], [1.3, 3.93, 48.43], [1.94, 1.72, 47.71], [3.55, 4.57, 47.71], [4.78, 1.66, 45.3], [0.7, 4.51, 45.3], [1.31, 1.02, 44.54], [4.16, 3.87, 44.53], [3.56, 0.37, 43.75], [1.93, 3.23, 43.75], [0.71, 0.38, 41.27], [4.79, 3.23, 41.27], [4.17, 1.02, 40.49], [1.32, 3.87, 40.48], [1.92, 1.67, 39.69], [3.55, 4.52, 39.7], [4.77, 1.66, 37.22], [0.69, 4.51, 37.22], [1.31, 1.02, 36.43], [4.16, 3.87, 36.43], [3.56, 0.37, 35.65], [1.93, 3.23, 35.65], [0.71, 0.38, 33.17], [4.79, 3.23, 33.17], [4.17, 1.02, 32.38], [1.32, 3.87, 32.38], [1.94, 1.68, 31.61], [3.55, 4.53, 31.61], [4.78, 1.67, 29.15], [0.7, 4.55, 29.16], [1.31, 1.04, 28.38], [4.14, 3.88, 28.44], [3.53, 0.34, 27.64], [1.93, 3.25, 27.59]], "largest_force_eV_per_A": 0.019}, "notes_on_the_results": {"warnings": ["MgAl₂O₄'s bare levels, and so the dipole, are those of its partly filled plane, and may be far from a real surface's. So may the line-up, where the crystals hardly bond.", "The joined cell has rearranged, moving an atom of O in MgAl₂O₄ by 2.8 Å, and another search could end elsewhere.", "Alone, the slab of MgAl₂O₄ has rearranged, moving an atom of O by 2.8 Å, much as in the joined cell. Its bare levels are that slab's, and the work is measured against it.", "The comparison with measurements had each search's own bare slabs and joined cell, so it doesn't test a work that is found this way.", "The comparison with measurements had no search of the whole zone, and took every spin–orbit shift from r²SCAN, so it doesn't test how the edges of PdSe₂ are found here."], "why_null": "Values of valence_offset_eV, conduction_offset_eV, work_of_separation_J_per_m2, shortest_distance_across_A, interface_dipole_eV, alignment and bonding that aren't known to be sound are left out."}, "run_times": ["structure search with the learned potential PET-MAD and D3 (99 atoms): 230 s on 16 vCPUs (AMD EPYC).", "r²SCAN+rVV10 potentials and edges of a bulk crystal in our DFT code, 2 runs (12 to 14 atoms): 4 to 7 s each on 16 vCPUs (AMD EPYC).", "HSE06 band edges of a bulk crystal in our DFT code, 2 runs (12 to 14 atoms): 11 to 19 s each on 16 vCPUs (AMD EPYC, Intel Xeon).", "r²SCAN+rVV10 relaxation of a slab in our DFT code, 3 runs (36 to 99 atoms): 40 to 253 s each on 16 vCPUs (Intel Xeon).", "r²SCAN+rVV10 single point of a slab in our DFT code, 3 runs (36 to 99 atoms): 27 to 110 s each on 16 vCPUs (Intel Xeon).", "r²SCAN+rVV10 single point of the table's slab in our DFT code (63 atoms): 21 s on 16 vCPUs (AMD EPYC).", "r²SCAN+rVV10 single point of a slab in our DFT code, 4 runs (36 to 99 atoms): 34 to 305 s each on 8 vCPUs (AMD EPYC, Intel Xeon).", "potentials and band edges of a bulk crystal in our DFT code, in r²SCAN+rVV10, 2 runs (12 to 14 atoms): 9 to 12 s each on 16 vCPUs (AMD EPYC, Intel Xeon).", "search of a film's placings with the learned potential PET-MAD and D3 (99 atoms): 83 s on 16 vCPUs (AMD EPYC).", "r²SCAN+rVV10 relaxation of a slab in our DFT code (99 atoms): 560 s on 16 vCPUs (Intel Xeon).", "HSE06 band edges of MgAl₂O₄, at listed points and over the zone, in our DFT code (14 atoms): 17 s on 16 vCPUs (AMD EPYC).", "HSE06 band edges of PdSe₂, at listed points and over the zone, in our DFT code (12 atoms): 21 s on 16 vCPUs (AMD EPYC).", "HSE06 band edges of PdSe₂ over the zone, without and with spin–orbit coupling, each started from r²SCAN, in our DFT code (12 atoms): 339 s on 16 vCPUs (Intel Xeon)."]}